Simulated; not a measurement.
{"formula": "K3GdTe2O9", "space_group": "P6_3/mmc", "property": "orbital make-up of the electronic states", "method": {"name": "r²SCAN, with Löwdin's projections of the states", "program": "our DFT code", "known_error": "In our tests on 61 crystals, our DFT code and VASP agreed within 0.05 eV on a centre and 1 point on a share nine times in ten, but another choice of orbitals often changes a share by 10 to 60% of itself, and typically moves a centre by 0.1 eV, or by 0.3 for an early metal's d and 0.7 for a metal's p."}, "notes": ["Our DFT code projects the states on free atoms' orbitals, made orthogonal by Löwdin's method, and our own script averages over energy, so counts and shares are approximate.", "A shell's centre is the mean energy of the middle 80% of its filled states, over all its element's atoms, and its marks are the means around their 10% and 90% points. Its count includes its share of the bonds, so a formally empty shell has one too.", "What a shell has below the lowest energy that is counted, as in the 2s bands of N, O and F, is left out, so its count can be short.", "r²SCAN puts Gd's filled 4f states about 3 eV too high, and its empty ones too low.", "Energies are from the valence-band top, and states are counted down to −12 eV, or −17 for K 3p and Te 5s. A shell may have gaps between its marks, so its centre is a mean and needn't be a level. Weight in a distant band can pull a mark far out, and the centre too.", "The shares of the highest filled and the lowest empty state are means over any states that are degenerate with them. Those within 0.3 eV can differ, since a flatter band nearby can outweigh that state.", "The d shell of Gd is wide enough to take in part of the neighbours' states, so its weight in the filled states can be too high.", "These states are calculated without spin–orbit coupling, which would split Gd 4f and Te 5p.", "The remaining notes are on the crystal's structure and ground state.", "The gap in r²SCAN is typically 20 to 30% too narrow, by our tests.", "r²SCAN can choose the wrong magnetic order, or give one to a crystal that really has none."], "caution": "Some of these results are doubtful; see the notes after them.", "structure": {"cell": {"a": 5.991, "c": 14.661}, "sites": [["K", "2b", 0, 0, 0.25], ["K", "4f", "1/3", "2/3", 0.1076], ["Gd", "2a", 0, 0, 0], ["Te", "4f", "1/3", "2/3", 0.6535], ["O", "6h", 0.5271, 0.0542, 0.25], ["O", "12k", 0.1775, 0.355, 0.5899]], "relaxed_in": "r²SCAN", "starting_structure": "a guess, made by putting other elements into another crystal's structure, and relaxing or resizing it with learned potentials"}, "values": {"filled_shells": {"K 3p": {"electrons_per_atom": 6.0, "centre_eV": -11.58, "lower_mark_eV": -11.7, "upper_mark_eV": -11.3}, "Gd 5d": {"electrons_per_atom": 1.3, "centre_eV": -2.88, "lower_mark_eV": -6.8, "upper_mark_eV": -1.3}, "Gd 4f": {"electrons_per_atom": 7.1, "centre_eV": -2.17, "lower_mark_eV": -2.5, "upper_mark_eV": -1.4}, "Te 5s": {"electrons_per_atom": 0.7, "centre_eV": -9.16, "lower_mark_eV": -9.8, "upper_mark_eV": -8.3}, "Te 5p": {"electrons_per_atom": 1.3, "centre_eV": -5.04, "lower_mark_eV": -5.6, "upper_mark_eV": -4.0}, "O 2p": {"electrons_per_atom": 5.0, "centre_eV": -2.08, "lower_mark_eV": -5.4, "upper_mark_eV": -0.6}}, "shares_within_0.3_eV_of_the_valence_band_top_percent": {"O 2p": 98, "Gd 4f": 1, "the rest": 1}, "shares_within_0.3_eV_of_the_conduction_band_bottom_percent": {"O 2p": 34, "Te 5s": 23, "Gd 4f": 1, "the rest": 42}, "shares_of_the_highest_filled_state_percent": {"O 2p": 100}, "shares_of_the_lowest_empty_state_percent": {"O 2p": 31, "Te 5s": 22, "the rest": 47}, "other_spins_edge_below_the_valence_band_top_eV": 0.0, "other_spins_edge_above_the_conduction_band_bottom_eV": 0.11, "top_and_bottom_have_opposite_spins": false}, "ground_state": {"method": "r²SCAN", "program": "our DFT code", "energy_above_hull_meV_per_atom": 0, "magnetic_order": "ferromagnetic", "kind_of_order_is_decided_in_this_method": false}, "notes_on_the_results": {"notes": ["The highest energy at which K 3p holds most of the states is −11.27 eV, and the next band begins 1.40 eV above that.", "The rest of the states lies in shells that aren't named, such as most elements' outer s, or in no orbital, as between the atoms. At the conduction-band bottom it is so large that the named shells are a poor description. Most metals' empty p shells aren't projected on, so their neighbours' counts and shares take in part of that weight.", "The remaining notes are on the crystal's structure and ground state.", "The magnetic order is undecided, since the lowest states are too close to rank with confidence.", "The gap depends on the order: in r²SCAN and on the same k-points, another state, with opposed spins and no net moment, has a gap that is 0.05 eV wider."]}, "run_times": {"this_property": ["Our DFT code, r²SCAN single point with density of states (30 atoms, 75 k-points, 484-point k-mesh for the density of states, spin-polarised): 94 s on 16 vCPUs (Intel Xeon)."]}}